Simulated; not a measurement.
{"formula": "Sr3TcN3", "space_group": "R-3", "property": "Bader charges", "method": {"name": "r²SCAN, with Bader's analysis of the density", "program": "our DFT code", "known_error": "In our tests on over 100 crystals, our DFT code's and VASP's mean charges of an element differed by 0.01 e in the median, and by about 0.3 e at most, in perchlorates, where our DFT code's match a calculation with all the electrons."}, "notes": ["A Bader charge is not an oxidation state: in a salt it's usually smaller, and in an alloy it also counts how the atoms share the space.", "Our own script averages the atoms' charges, and gives any maximum of the density on a bond between two like atoms of a non-metal or metalloid to those atoms.", "Electrons between the atoms, as in an electride, count as an atom's unless the density has a maximum there."], "caution": "The crystal's structure or ground state is in some doubt; see the notes after the results.", "structure": {"cell": {"a": 9.597, "c": 10.021}, "sites": [["Sr", "18f", 0.0511, 0.2705, 0.1608], ["Tc", "6c", 0, 0, 0.3817], ["N", "18f", 0.0392, 0.2028, 0.6795]], "relaxed_in": "r²SCAN", "starting_structure": "a guess, made by putting other elements into another crystal's structure, and relaxing or resizing it with learned potentials"}, "values": {"mean_charges_e": {"Sr": 1.36, "Tc": 1.08, "N": -1.62}, "mean_basin_volumes_Å3": {"Sr": 19.6, "Tc": 15.4, "N": 17.7}, "electrons_outside_the_atoms_per_formula_unit": 0.31}, "ground_state": {"method": "r²SCAN", "program": "our DFT code", "energy_above_hull_meV_per_atom": 0, "magnetic_order": "none"}, "notes_on_the_results": {"notes": ["The density has maxima away from the nuclei, whose 0.31 electrons per formula unit belong to no atom.", "The basins leave out 5% of the cell, where the density is under 0.001 electrons per bohr³ or belongs to no atom.", "The remaining notes are on the crystal's structure and ground state.", "The ground state's bands, in r²SCAN, touch or overlap only slightly, and that functional can close a real gap."]}, "run_times": {"this_property": ["Our DFT code, r²SCAN single point with Bader charges (14 atoms, 324 k-points): 7 s on 16 vCPUs (AMD EPYC)."]}}